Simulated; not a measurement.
{"series": "Paramagnetic pairs with N on a site of O in zircon, ZrSiO₄, at the charge +1", "what_changes": "its partner (a small v is a vacancy)", "about": "These values are gathered from the members' own records, and the series may have further members that aren't given here. A pair of members is compared in the methods that have both. The methods disagree on it if two put it in opposite orders, each by more than any stated margin, and it's otherwise too close to tell if one is within that margin. Signs are counted likewise. A percentage is null where the mean size is within the margin. Agreement between methods doesn't show that they're right.", "quantities": [{"quantity": "the principal hyperfine coupling of ¹⁷O, for the shell and along the axis where it's largest in HSE06, in MHz", "methods_and_checks": ["These are calculated by DFT in VASP, in HSE06, a dielectric-dependent PBE0, r²SCAN and PBEsol, all at HSE06's static structure, with no spin–orbit coupling. Even in the hybrids, a small isotropic part can be off by tens of per cent or more for that reason, as each record's tests on radicals show. Each cell has one k-point. For the same spin density a coupling goes as 1/S. Against measured couplings, HSE06's median error in size was 7% for nuclei other than transition-metal guests' own, which passed our check, and 39% for those, which missed it: d³ and d⁵ ions were too small, and the d⁷ and d⁸ ions of Co, Ni and Cu too large."], "members": [{"member": "F_O, S = 1/2", "note": "a small coupling of Zr is rough", "HSE06": -19.1, "DD-PBE0": -19.0, "r²SCAN": -21.8, "PBEsol": -20.7}, {"member": "La_Zr, S = 1/2", "note": "a small coupling of Zr is rough; perhaps not the lowest state", "HSE06": -71.4, "DD-PBE0": -71.4, "r²SCAN": -78.8, "PBEsol": -62.3}, {"member": "N_O, S = 1/2", "note": "a small coupling of Zr is rough; perhaps not the lowest state", "HSE06": -9.02, "DD-PBE0": -8.87, "r²SCAN": -12.5, "PBEsol": -11.9}, {"member": "P_Si, S = 1/2", "note": "a small coupling of Zr is rough", "HSE06": -15.2, "DD-PBE0": -15.1, "r²SCAN": -17.7, "PBEsol": -17.0}], "agreement": {"margin": 1.0, "all methods": {"on_each_member's_sign": {"agree": 4, "disagree": 0}, "on_each_pair's_order": {"agree": 6, "disagree": 0}}, "DD-PBE0 against HSE06": {"on_each_member's_sign": {"agree": 4, "disagree": 0}, "on_each_pair's_order": {"agree": 6, "disagree": 0}, "mean_difference": 0.0875, "mean_absolute_difference_as_percent_of_the_mean_size": 0.3, "mean_absolute_difference_in_changes_between_members_as_percent_of_their_mean_size": 0.2}, "r²SCAN against HSE06": {"on_each_member's_sign": {"agree": 4, "disagree": 0}, "on_each_pair's_order": {"agree": 6, "disagree": 0}, "mean_difference": -4.02, "mean_absolute_difference_as_percent_of_the_mean_size": 14.0, "mean_absolute_difference_in_changes_between_members_as_percent_of_their_mean_size": 8.1}, "PBEsol against HSE06": {"on_each_member's_sign": {"agree": 4, "disagree": 0}, "on_each_pair's_order": {"agree": 6, "disagree": 0}, "mean_difference": 0.705, "mean_absolute_difference_as_percent_of_the_mean_size": 13.4, "mean_absolute_difference_in_changes_between_members_as_percent_of_their_mean_size": 18.9}}}, {"quantity": "the principal hyperfine coupling of ²⁹Si, for the shell and along the axis where it's largest in HSE06, in MHz", "methods_and_checks": ["These are calculated by DFT in VASP, in HSE06, a dielectric-dependent PBE0, r²SCAN and PBEsol, all at HSE06's static structure, with no spin–orbit coupling. Even in the hybrids, a small isotropic part can be off by tens of per cent or more for that reason, as each record's tests on radicals show. Each cell has one k-point. For the same spin density a coupling goes as 1/S. Against measured couplings, HSE06's median error in size was 7% for nuclei other than transition-metal guests' own, which passed our check, and 39% for those, which missed it: d³ and d⁵ ions were too small, and the d⁷ and d⁸ ions of Co, Ni and Cu too large."], "members": [{"member": "F_O, S = 1/2", "note": "a small coupling of Zr is rough", "HSE06": 35.7, "DD-PBE0": 35.7, "r²SCAN": 37.2, "PBEsol": 32.4}, {"member": "La_Zr, S = 1/2", "note": "a small coupling of Zr is rough; perhaps not the lowest state", "HSE06": 10.3, "DD-PBE0": 10.4, "r²SCAN": 7.79, "PBEsol": 1.85}, {"member": "N_O, S = 1/2", "note": "a small coupling of Zr is rough; perhaps not the lowest state", "HSE06": -78.4, "DD-PBE0": -78.8, "r²SCAN": -80.8, "PBEsol": -73.2}, {"member": "P_Si, S = 1/2", "note": "a small coupling of Zr is rough", "HSE06": 1.2, "DD-PBE0": 1.19, "r²SCAN": 1.36, "PBEsol": 1.47}], "agreement": {"margin": 1.0, "all methods": {"on_each_member's_sign": {"agree": 4, "disagree": 0}, "on_each_pair's_order": {"agree": 5, "disagree": 0, "too_close_to_tell": 1}}, "DD-PBE0 against HSE06": {"on_each_member's_sign": {"agree": 4, "disagree": 0}, "on_each_pair's_order": {"agree": 6, "disagree": 0}, "mean_difference": -0.0775, "mean_absolute_difference_as_percent_of_the_mean_size": 0.4, "mean_absolute_difference_in_changes_between_members_as_percent_of_their_mean_size": 0.4}, "r²SCAN against HSE06": {"on_each_member's_sign": {"agree": 4, "disagree": 0}, "on_each_pair's_order": {"agree": 6, "disagree": 0}, "mean_difference": -0.812, "mean_absolute_difference_as_percent_of_the_mean_size": 5.2, "mean_absolute_difference_in_changes_between_members_as_percent_of_their_mean_size": 4.2}, "PBEsol against HSE06": {"on_each_member's_sign": {"agree": 4, "disagree": 0}, "on_each_pair's_order": {"agree": 5, "disagree": 0, "too_close_to_tell": 1}, "mean_difference": -1.57, "mean_absolute_difference_as_percent_of_the_mean_size": 13.7, "mean_absolute_difference_in_changes_between_members_as_percent_of_their_mean_size": 12.7}}}, {"quantity": "the principal hyperfine coupling of ⁹¹Zr, for the shell and along the axis where it's largest in HSE06, in MHz", "methods_and_checks": ["These are calculated by DFT in VASP, in HSE06, a dielectric-dependent PBE0, r²SCAN and PBEsol, all at HSE06's static structure, with no spin–orbit coupling. Even in the hybrids, a small isotropic part can be off by tens of per cent or more for that reason, as each record's tests on radicals show. Each cell has one k-point. For the same spin density a coupling goes as 1/S. Against measured couplings, HSE06's median error in size was 7% for nuclei other than transition-metal guests' own, which passed our check, and 39% for those, which missed it: d³ and d⁵ ions were too small, and the d⁷ and d⁸ ions of Co, Ni and Cu too large."], "members": [{"member": "F_O, S = 1/2", "note": "a small coupling of Zr is rough", "HSE06": 16.5, "DD-PBE0": 16.5, "r²SCAN": 17.6, "PBEsol": 13.5}, {"member": "La_Zr, S = 1/2", "note": "a small coupling of Zr is rough; perhaps not the lowest state", "HSE06": -15.9, "DD-PBE0": -15.9, "r²SCAN": -16.2, "PBEsol": -17.5}, {"member": "N_O, S = 1/2", "note": "a small coupling of Zr is rough; perhaps not the lowest state", "HSE06": -39.8, "DD-PBE0": -38.6, "r²SCAN": -36.8, "PBEsol": -39.8}, {"member": "P_Si, S = 1/2", "note": "a small coupling of Zr is rough", "HSE06": 13.9, "DD-PBE0": 13.7, "r²SCAN": 14.2, "PBEsol": 11.2}], "agreement": {"margin": 1.0, "all methods": {"on_each_member's_sign": {"agree": 4, "disagree": 0}, "on_each_pair's_order": {"agree": 6, "disagree": 0}}, "DD-PBE0 against HSE06": {"on_each_member's_sign": {"agree": 4, "disagree": 0}, "on_each_pair's_order": {"agree": 6, "disagree": 0}, "mean_difference": 0.25, "mean_absolute_difference_as_percent_of_the_mean_size": 1.6, "mean_absolute_difference_in_changes_between_members_as_percent_of_their_mean_size": 2.1}, "r²SCAN against HSE06": {"on_each_member's_sign": {"agree": 4, "disagree": 0}, "on_each_pair's_order": {"agree": 6, "disagree": 0}, "mean_difference": 1.03, "mean_absolute_difference_as_percent_of_the_mean_size": 5.5, "mean_absolute_difference_in_changes_between_members_as_percent_of_their_mean_size": 5.4}, "PBEsol against HSE06": {"on_each_member's_sign": {"agree": 4, "disagree": 0}, "on_each_pair's_order": {"agree": 6, "disagree": 0}, "mean_difference": -1.83, "mean_absolute_difference_as_percent_of_the_mean_size": 8.5, "mean_absolute_difference_in_changes_between_members_as_percent_of_their_mean_size": 5.1}}}]}